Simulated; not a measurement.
{"material": "amorphous Al₄₇Si₄₀Sr₁₃ oxynitride with 18% N", "family": "silicate, aluminate and oxynitride glasses", "design": {"Al": 47, "Mg": 0, "Sr": 13, "La": 0, "Y": 0, "Sc": 0, "Ta": 0, "Ti": 0, "nitrogen": 18}, "nominal_atomic_percent": {"Al": 18.8, "Si": 16.0, "Sr": 5.2, "O": 49.2, "N": 10.8}, "method": "One small cell of this glass, which a learned potential quenched from the melt. r²SCAN in the DFT code relaxed the atoms without spin, in a cell whose volume the potential had set, and HSE06 was run on the result. A gap lies between a cell's highest filled and lowest empty levels at Γ, so tail and defect states count. The formation energy is from the elements' crystals and O₂ and N₂ molecules, with no correction. The quench is many orders of magnitude faster than any real melt's, and the glass has no hydrogen or pores, so a deposited film may be denser or lighter. This composition may crystallise, unmix or lose nitrogen when it is really melted.", "check_against_measurements": "None of these values has been checked against measurements.", "atoms_in_the_cell": {"Al": 16, "N": 8, "O": 40, "Si": 12, "Sr": 4}, "shows_crystalline_order": false, "formation_energy_ev_per_atom": -2.74, "r2scan_gap_ev": 3.143, "hse06_gap_ev": 4.047, "relaxation": {"converged": true, "steps": 7, "energy_change_ev": -0.089, "largest_force_left_ev_per_angstrom": 0.04}, "structure_from_the_learned_potential": {"cubic_cell_side_angstrom": 10.109, "positions_angstrom": {"Al": [[7.588, 0.663, 7.244], [6.177, 7.836, 2.107], [5.457, 4.634, 9.69], [5.871, 8.993, 5.269], [1.814, 5.077, 4.395], [4.382, 2.882, 5.121], [9.531, 3.268, 7.415], [6.867, 2.081, 9.679], [4.501, 2.556, 1.873], [7.906, 1.381, 4.356], [4.582, 1.697, 8.094], [9.054, 1.572, 1.704], [2.478, 8.103, 7.524], [8.884, 4.065, 0.275], [6.697, 3.838, 7.166], [4.464, 0.269, 0.549]], "N": [[9.068, 3.43, 1.937], [0.657, 3.556, 4.103], [2.951, 6.672, 1.148], [2.07, 1.048, 4.292], [4.998, 6.381, 9.24], [3.64, 1.718, 6.444], [0.873, 2.428, 6.606], [5.018, 8.701, 0.946]], "O": [[6.068, 5.513, 6.989], [8.826, 5.531, 4.243], [3.506, 6.762, 7.02], [9.565, 1.025, 4.855], [0.685, 0.954, 1.766], [8.454, 1.504, 0.049], [7.96, 2.427, 7.422], [3.055, 8.329, 9.165], [3.356, 5.152, 3.43], [4.314, 4.197, 1.025], [3.341, 1.122, 1.825], [1.188, 6.577, 3.311], [0.339, 7.891, 1.132], [5.764, 8.065, 6.78], [8.93, 7.356, 6.276], [3.6, 0.882, 9.264], [5.443, 3.269, 8.482], [8.628, 7.778, 9.107], [5.596, 1.69, 0.794], [8.687, 4.722, 6.78], [4.852, 2.885, 3.476], [7.042, 0.294, 5.562], [6.219, 0.877, 8.366], [0.894, 5.695, 5.856], [7.876, 7.607, 1.562], [2.28, 9.484, 6.519], [0.791, 7.746, 7.932], [9.997, 3.551, 9.069], [6.503, 8.112, 3.86], [8.05, 0.611, 2.796], [9.441, 5.723, 0.29], [5.894, 3.257, 5.788], [5.451, 6.188, 2.185], [7.967, 3.141, 4.31], [4.359, 9.739, 4.861], [9.001, 9.758, 7.534], [2.979, 3.982, 5.573], [2.7, 3.481, 8.331], [2.111, 8.987, 2.585], [7.139, 3.978, 9.942]], "Si": [[2.003, 0.516, 2.643], [9.412, 5.826, 5.796], [9.04, 7.256, 0.49], [9.209, 3.907, 3.529], [9.357, 8.183, 7.694], [5.097, 6.733, 7.496], [2.457, 3.025, 6.828], [0.731, 2.032, 4.904], [4.097, 7.573, 0.049], [3.087, 0.324, 5.52], [3.953, 5.565, 2.016], [1.674, 7.476, 2.066]], "Sr": [[1.096, 1.129, 9.172], [6.259, 5.225, 4.357], [1.575, 5.495, 9.078], [9.032, 8.523, 3.659]]}}, "structure_relaxed_by_dft": {"cubic_cell_side_angstrom": 10.109, "positions_angstrom": {"Al": [[7.578, 0.639, 7.248], [6.182, 7.858, 2.112], [5.475, 4.643, 9.683], [5.862, 8.991, 5.266], [1.8, 5.047, 4.397], [4.376, 2.873, 5.122], [9.532, 3.248, 7.421], [6.89, 2.077, 9.666], [4.514, 2.56, 1.873], [7.891, 1.375, 4.362], [4.608, 1.68, 8.086], [9.018, 1.589, 1.711], [2.476, 8.104, 7.505], [8.898, 4.097, 0.278], [6.715, 3.845, 7.158], [4.488, 0.276, 0.535]], "N": [[9.011, 3.448, 1.94], [0.644, 3.54, 4.094], [2.952, 6.688, 1.152], [2.072, 1.058, 4.292], [4.979, 6.378, 9.229], [3.653, 1.712, 6.458], [0.871, 2.416, 6.608], [5.017, 8.704, 0.939]], "O": [[6.061, 5.514, 6.967], [8.832, 5.509, 4.246], [3.508, 6.76, 7.014], [9.563, 1.015, 4.823], [0.67, 0.991, 1.802], [8.474, 1.497, 0.043], [7.962, 2.405, 7.44], [3.057, 8.328, 9.151], [3.328, 5.12, 3.406], [4.338, 4.207, 1.034], [3.333, 1.145, 1.801], [1.194, 6.602, 3.318], [0.337, 7.922, 1.143], [5.738, 8.083, 6.786], [8.901, 7.303, 6.305], [3.609, 0.898, 9.263], [5.446, 3.259, 8.481], [8.628, 7.789, 9.121], [5.62, 1.695, 0.805], [8.661, 4.688, 6.783], [4.863, 2.861, 3.482], [7.022, 0.301, 5.564], [6.222, 0.847, 8.383], [0.879, 5.665, 5.867], [7.883, 7.613, 1.57], [2.28, 9.486, 6.514], [0.788, 7.729, 7.921], [10.007, 3.565, 9.067], [6.515, 8.132, 3.859], [8.011, 0.625, 2.79], [9.476, 5.743, 0.296], [5.886, 3.244, 5.801], [5.443, 6.2, 2.213], [7.984, 3.126, 4.329], [4.358, 9.738, 4.835], [8.978, 9.714, 7.486], [2.966, 3.967, 5.582], [2.671, 3.472, 8.337], [2.125, 9.012, 2.563], [7.161, 3.985, 9.912]], "Si": [[2.005, 0.539, 2.638], [9.395, 5.793, 5.805], [9.05, 7.269, 0.502], [9.199, 3.903, 3.532], [9.351, 8.157, 7.7], [5.097, 6.729, 7.483], [2.452, 3.006, 6.84], [0.72, 2.026, 4.904], [4.092, 7.584, 0.038], [3.092, 0.328, 5.516], [3.949, 5.576, 2.024], [1.671, 7.5, 2.071]], "Sr": [[1.149, 1.234, 9.256], [6.293, 5.155, 4.318], [1.621, 5.511, 9.051], [9.042, 8.572, 3.679]]}}, "run_times": ["a learned potential's quench at 7 K/ps in LAMMPS, 4 melts to a run, 4 runs (398 to 400 atoms): 3,796 to 3,887 s each on 4 vCPUs (AMD EPYC).", "a learned potential's quench of 6 small cells in LAMMPS (80 atoms): 242 s on 4 vCPUs (AMD EPYC).", "r²SCAN relaxation, 6 runs (78 to 82 atoms): 21 to 42 s each on 16 vCPUs (AMD EPYC, Intel Xeon).", "r²SCAN single point, 6 runs (78 to 82 atoms): 5 to 13 s each on 16 vCPUs (AMD EPYC, Intel Xeon).", "HSE06 single point, 6 runs (78 to 82 atoms): 12 to 54 s each on 16 vCPUs (AMD EPYC, Intel Xeon)."]}